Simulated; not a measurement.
{"series": "Wet etching by HO₂⁻, as an oxidant, with 3 further water molecules: SiH–SiH₃, with SiH₃ or OSiH₃ on the centre", "what_changes": "the number of OSiH₃ groups on the centre", "about": "These values are gathered from the members' own records, and the series may have further members that aren't given here. A pair of members is compared in the methods that have both. The methods disagree on it if two put it in opposite orders, each by more than any stated margin, and it's otherwise too close to tell if one is within that margin. Signs are counted likewise. A percentage is null where the mean size is within the margin. Agreement between methods doesn't show that they're right.", "quantities": [{"quantity": "the free-energy barrier at 25 °C, in kJ/mol, as the largest rise from the separate reactants, their complex or an intermediate", "methods_and_checks": ["Each cluster is a free molecule, whose name gives the bond that breaks after a dash, or as atoms 1 and 2 of its SMILES, and one step's rate isn't a film's etch rate. The functionals' values are def2-TZVPD single points by PySCF 2.15.1, in SMD water unless another continuum is named, on B3LYP-D4's structures, which a learned potential proposed, and with B3LYP-D4's vibrations. Any CCSD(T) is Psi4 1.11's DLPNO, with MP2's correction to the basis limit and ωB97M-V's solvation. The separate reactants are the cluster alone, and the etchant with its waters, each at 1 mol/L but for water, which is pure. Every method's barrier is along the path whose top is the lowest found by ωB97M-V, though it may start from a minimum beside that path, and every method's highest free energy is on that same path, which needn't be the lowest by the other methods. These calculations missed their check against measurements. ωB97M-V's barriers are 13 kJ/mol (17%) off on average for molecules in water, and order 49 of 53 clearly different pairs rightly, but its differences are about as far off as the measured ones are large. Against films' etch rates it's 27 kJ/mol (30%) off for Si, Ge and their compounds, and 44 (54%) too low for metals' oxides. It orders only 24 of 35 clear pairs of films rightly, and wrongly makes nitride faster than silica in dilute HF, and Ge slower than Si in H₂O₂.", "In our oxidations by peroxides, ωB97M-V is on average 14 kJ/mol (about 12% of the barrier) above CCSD(T) at 100 highest saddles whose O–O is over 1.7 Å, by up to 49, but on average level with it at 292 shorter ones. So a barrier with a long O–O is probably too high, and its choice between two mechanisms with unlike O–O lengths is unreliable.", "The products' complex is the lowest oxidised form that was found, which may lie further steps beyond the last saddle."], "members": [{"member": "SiH(SiH₃)₂–SiH₃", "note": "Oxidation in several steps.", "ωB97M-V": 53.9, "PBE0-D3(BJ)": 49.8, "r²SCAN-D4": 42.6, "LC-ωPBE-D3(BJ)": 78.0, "CCSD(T)": 50.3, "ωB97M-V in C-PCM": 46.9}, {"member": "SiH(OSiH₃)(SiH₃)–SiH₃", "note": "Oxidation in several steps.", "ωB97M-V": 40.9, "PBE0-D3(BJ)": 46.9, "r²SCAN-D4": 38.9, "LC-ωPBE-D3(BJ)": 51.3, "ωB97M-V in C-PCM": 42.4}, {"member": "SiH(OSiH₃)₂–SiH₃", "note": "Oxidation in several steps. Its record lists a doubt.", "ωB97M-V": 37.2, "PBE0-D3(BJ)": 36.8, "r²SCAN-D4": 28.4, "LC-ωPBE-D3(BJ)": 65.5, "ωB97M-V in C-PCM": 37.7}], "agreement": {"margin": 4.0, "all methods": {"on_each_member's_sign": {"agree": 3, "disagree": 0}, "on_each_pair's_order": {"agree": 1, "disagree": 1, "too_close_to_tell": 1}}, "PBE0-D3(BJ) against ωB97M-V": {"on_each_member's_sign": {"agree": 3, "disagree": 0}, "on_each_pair's_order": {"agree": 1, "disagree": 0, "too_close_to_tell": 2}, "mean_difference": 0.5, "mean_absolute_difference_as_percent_of_the_mean_size": 8.0, "mean_absolute_difference_in_changes_between_members_as_percent_of_their_mean_size": 60.5}, "r²SCAN-D4 against ωB97M-V": {"on_each_member's_sign": {"agree": 3, "disagree": 0}, "on_each_pair's_order": {"agree": 1, "disagree": 0, "too_close_to_tell": 2}, "mean_difference": -7.37, "mean_absolute_difference_as_percent_of_the_mean_size": 16.7, "mean_absolute_difference_in_changes_between_members_as_percent_of_their_mean_size": 55.7}, "LC-ωPBE-D3(BJ) against ωB97M-V": {"on_each_member's_sign": {"agree": 3, "disagree": 0}, "on_each_pair's_order": {"agree": 2, "disagree": 0, "too_close_to_tell": 1}, "mean_difference": 20.9, "mean_absolute_difference_as_percent_of_the_mean_size": 47.6, "mean_absolute_difference_in_changes_between_members_as_percent_of_their_mean_size": 107.2}, "ωB97M-V in C-PCM against ωB97M-V": {"on_each_member's_sign": {"agree": 3, "disagree": 0}, "on_each_pair's_order": {"agree": 2, "disagree": 0, "too_close_to_tell": 1}, "mean_difference": -1.67, "mean_absolute_difference_as_percent_of_the_mean_size": 6.8, "mean_absolute_difference_in_changes_between_members_as_percent_of_their_mean_size": 50.9}}}, {"quantity": "the path's highest free energy above the separate reactants at 25 °C, in kJ/mol", "methods_and_checks": ["Each cluster is a free molecule, whose name gives the bond that breaks after a dash, or as atoms 1 and 2 of its SMILES, and one step's rate isn't a film's etch rate. The functionals' values are def2-TZVPD single points by PySCF 2.15.1, in SMD water unless another continuum is named, on B3LYP-D4's structures, which a learned potential proposed, and with B3LYP-D4's vibrations. Any CCSD(T) is Psi4 1.11's DLPNO, with MP2's correction to the basis limit and ωB97M-V's solvation. The separate reactants are the cluster alone, and the etchant with its waters, each at 1 mol/L but for water, which is pure. Every method's barrier is along the path whose top is the lowest found by ωB97M-V, though it may start from a minimum beside that path, and every method's highest free energy is on that same path, which needn't be the lowest by the other methods. These calculations missed their check against measurements. ωB97M-V's barriers are 13 kJ/mol (17%) off on average for molecules in water, and order 49 of 53 clearly different pairs rightly, but its differences are about as far off as the measured ones are large. Against films' etch rates it's 27 kJ/mol (30%) off for Si, Ge and their compounds, and 44 (54%) too low for metals' oxides. It orders only 24 of 35 clear pairs of films rightly, and wrongly makes nitride faster than silica in dilute HF, and Ge slower than Si in H₂O₂.", "In our oxidations by peroxides, ωB97M-V is on average 14 kJ/mol (about 12% of the barrier) above CCSD(T) at 100 highest saddles whose O–O is over 1.7 Å, by up to 49, but on average level with it at 292 shorter ones. So a barrier with a long O–O is probably too high, and its choice between two mechanisms with unlike O–O lengths is unreliable.", "The products' complex is the lowest oxidised form that was found, which may lie further steps beyond the last saddle."], "members": [{"member": "SiH(SiH₃)₂–SiH₃", "ωB97M-V": 53.9, "PBE0-D3(BJ)": 49.8, "r²SCAN-D4": 42.6, "LC-ωPBE-D3(BJ)": 78.0, "CCSD(T)": 50.3, "ωB97M-V in C-PCM": 46.9}, {"member": "SiH(OSiH₃)(SiH₃)–SiH₃", "ωB97M-V": 40.9, "PBE0-D3(BJ)": 46.9, "r²SCAN-D4": 38.9, "LC-ωPBE-D3(BJ)": 51.3, "ωB97M-V in C-PCM": 42.4}, {"member": "SiH(OSiH₃)₂–SiH₃", "ωB97M-V": 37.2, "PBE0-D3(BJ)": 36.8, "r²SCAN-D4": 28.4, "LC-ωPBE-D3(BJ)": 65.5, "ωB97M-V in C-PCM": 33.3}], "agreement": {"margin": 4.0, "all methods": {"on_each_member's_sign": {"agree": 3, "disagree": 0}, "on_each_pair's_order": {"agree": 1, "disagree": 1, "too_close_to_tell": 1}}, "PBE0-D3(BJ) against ωB97M-V": {"on_each_member's_sign": {"agree": 3, "disagree": 0}, "on_each_pair's_order": {"agree": 1, "disagree": 0, "too_close_to_tell": 2}, "mean_difference": 0.5, "mean_absolute_difference_as_percent_of_the_mean_size": 8.0, "mean_absolute_difference_in_changes_between_members_as_percent_of_their_mean_size": 60.5}, "r²SCAN-D4 against ωB97M-V": {"on_each_member's_sign": {"agree": 3, "disagree": 0}, "on_each_pair's_order": {"agree": 1, "disagree": 0, "too_close_to_tell": 2}, "mean_difference": -7.37, "mean_absolute_difference_as_percent_of_the_mean_size": 16.7, "mean_absolute_difference_in_changes_between_members_as_percent_of_their_mean_size": 55.7}, "LC-ωPBE-D3(BJ) against ωB97M-V": {"on_each_member's_sign": {"agree": 3, "disagree": 0}, "on_each_pair's_order": {"agree": 2, "disagree": 0, "too_close_to_tell": 1}, "mean_difference": 20.9, "mean_absolute_difference_as_percent_of_the_mean_size": 47.6, "mean_absolute_difference_in_changes_between_members_as_percent_of_their_mean_size": 107.2}, "ωB97M-V in C-PCM against ωB97M-V": {"on_each_member's_sign": {"agree": 3, "disagree": 0}, "on_each_pair's_order": {"agree": 2, "disagree": 0, "too_close_to_tell": 1}, "mean_difference": -3.13, "mean_absolute_difference_as_percent_of_the_mean_size": 9.4, "mean_absolute_difference_in_changes_between_members_as_percent_of_their_mean_size": 50.9}}}]}